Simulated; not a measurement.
{"subject": "Diffusion of the Ti interstitial along the coincidence interface of C54 TiSi2(001) with Ta-terminated WC-type TaN(0001)", "series": ["Interstitials diffusing along the coincidence interface of C54 TiSi2(001) with Ta-terminated WC-type TaN(0001), in which the moving element changes", "Diffusion of the Ti interstitial along interfaces of TiSi2 (C54), in which the liner or cap changes"], "method": "Plane-wave PAW r²SCAN, at a cutoff of 510 eV, with no spin–orbit coupling, zero-point energy, tunnelling or entropy. The periodic cell has 259 sites and one defect, 12.6 Å from its images. Its size is fixed, as are the atoms at its second interface, 13.0 Å away through the TiSi2 and 11.2 Å on the other side. The perfect crystal's cell has 96 sites, and meshes that are about as dense. The perfect crystal's lowest form was also relaxed in r²SCAN in a cell of 384 sites. That changes its lowest energy by -0.21 eV in r²SCAN, and the segregation energies count from there. PBEsol and RPBE take r²SCAN's change. The perfect crystal's barriers are still the smaller cell's. A learned potential proposed the defect's forms and the hops between them, some of several atoms at once, from 4.5 Å into the TiSi2, where heights are negative, to 1.0 Å beyond the interface. An optimiser of ours then relaxed on r²SCAN's forces the forms that might be lowest, and the forms and saddles of the lowest routes, aiming at 0.03 eV/Å, on 4 k-points and with a Gaussian smearing of 0.25 eV. Those runs had no spin. For some lesser hop it found only a path that stays under the route's top, and no saddle. Hops in which atoms pass from site to site in a ring round the cell, or that take an antisite about half its width from the rest of the defect, were left out. Each relaxed hop was traced from end to end, in steps that move no atom by more than about 1 Å, so a short one may have no points but its ends and its top. No frequencies were calculated. Each energy is a single point on 19 k-points, with a search for lower electronic states, extrapolated from a smearing of 0.15 eV. There the program solves a few k-points and interpolates to the rest, and the search's trials take a coarser mesh. The other methods are such single points on r²SCAN's deciding structures, on 19 k-points, scaled to their own volume of TiSi2: PBEsol (480 eV, lengths × 0.996) and RPBE (480 eV, lengths × 1.0114). Lengths, charges and moments are r²SCAN's. A route is a chain of hops that carries the defect on without end, at least partly along the named direction, and its migration barrier is its highest point over that defect's lowest form. Forms with Ti on the other element's site, beside an extra atom of that, were sought too, and a barrier counts from one if it's lowest. Hops to them weren't sought systematically, though any that turned up count, and that atom wasn't followed away. The clean interface has the crystal's composition, and a strongly bound defect may mean that a real one doesn't. Each migration barrier counts from the lowest state in its own cell, so where the interface binds the mover it can have a higher one than the crystal and still carry more.", "known_errors": "In random cases without a gap, a second search, twice as hard and on another potential, changed the easiest direction's value by 0.03 eV on average (2% of the mean value), and by over 0.1 eV in 4 of 32, and the other direction's by 0.02 eV on average (1% of the mean value), and by over 0.1 eV in 3 of 32. In tests, mostly of metals' grain boundaries, a new search in a cell of about twice the area changed the easiest direction's value by 0.15 eV on average (8% of the mean value), and by over 0.1 eV in 7 of 12, and the other direction's by 0.13 eV on average (6% of the mean value), and by over 0.1 eV in 3 of 11. One ordered boundary or interface at 0 K isn't a real one, which is more disordered and has many routes. ", "lab_check": "This sort missed its lab check, of activation energies along wires' interfaces. Differences between liners or caps were off by 0.39 eV, or 128% of their measured size. Real liners and caps are often amorphous, and ours are crystals.", "clean_interface": {"method": "r²SCAN", "surface_cells_of_wire_and_partner": [7, 19], "angle_between_their_shortest_lattice_vectors_deg": 4.2, "wire_strain_percent": 0, "partner_principal_strains_percent": [-1.2, -1.8], "wire_thickness_A": 13.0, "partner_thickness_A": 11.1, "wire_atoms_in_a_full_layer": 21, "wire_atoms_added_at_the_interface": 0, "wires_outer_layers": [{"atoms": 21, "spacing_from_the_partners_first_layer_A": 2.35}], "pairs_across_the_interface": {"Si-N": {"shortest_A": 3.7}, "Si-Ta": {"shortest_A": 2.55, "within_3.37_A": {"pairs_per_nm2": 26.2, "mean_A": 2.8}}, "Ti-N": {"shortest_A": 3.95}, "Ti-Ta": {"shortest_A": 2.62, "within_3.96_A": {"pairs_per_nm2": 21.8, "mean_A": 3.23}}}, "work_of_separation_J_m2": 4.22, "work_of_parting_one_layer_within_the_wire_J_m2": 2.88, "found_by": "learned potentials' searches over translations and the number of the wire's formula units, with the lowest forms relaxed in r²SCAN. The orientation and termination were chosen, and the interface was kept sharp."}, "doubts": ["Some of these results are doubtful; see the notes after them."], "in_the_perfect_crystal": [{"defect": "the Ti interstitial", "searched": {"PET-MAD": {"starts": 174, "forms": 8, "paths": 552}, "r²SCAN": {"forms": 6, "paths": 5, "further_tops_looked_at": 14}}, "forms": [{"form": "A", "atoms_between_sites": ["Si", "Si", "Ti"], "Ti_atom_farthest_off_a_site": {"neighbours_A": {"Si": [2.4, 2.4, 2.67, 2.67, 2.69, 2.69], "Ti": [2.5, 2.51]}, "next_atom_beyond_those_A": 3.35, "Voronoi_volume_A3": 14.2, "from_the_nearest_Ti_site_A": 2.32, "Bader_charge_e": 0.91}, "host_atoms_well_off_their_sites": 3, "over_the_lowest_form_eV": {"r²SCAN": 0.0}}, {"form": "B", "antisites": ["Ti on Si"], "atoms_between_sites": ["Si", "Si"], "Ti_atom_farthest_off_a_site": {"neighbours_A": {"Si": [2.36, 2.42, 2.47, 2.73, 2.76, 2.79, 2.93], "Ti": [2.45, 2.76, 2.81, 2.83]}, "next_atom_beyond_those_A": 3.5, "Voronoi_volume_A3": 13.5, "from_the_nearest_Ti_site_A": 2.3, "Bader_charge_e": 0.97}, "host_atoms_well_off_their_sites": 3, "over_the_lowest_form_eV": {"r²SCAN": 0.46}}, {"form": "C", "antisites": ["Ti on Si"], "atoms_between_sites": ["Si", "Si"], "Ti_atom_farthest_off_a_site": {"neighbours_A": {"Si": [2.56, 2.58, 2.66, 2.67, 2.75, 2.91, 3.05, 3.13, 3.25], "Ti": [2.58, 2.65, 2.67, 2.89, 2.89]}, "next_atom_beyond_those_A": 4.05, "Voronoi_volume_A3": 14.2, "from_the_nearest_Ti_site_A": 2.44}, "host_atoms_well_off_their_sites": 3, "over_the_lowest_form_eV": {"r²SCAN": 0.47}}, {"form": "D", "antisites": ["Ti on Si"], "atoms_between_sites": ["Si", "Si"], "Ti_atom_farthest_off_a_site": {"neighbours_A": {"Si": [2.47, 2.61, 2.63, 2.64, 2.65, 2.85, 2.86], "Ti": [2.56, 2.58, 2.61, 2.93, 2.97]}, "next_atom_beyond_those_A": 3.4, "Voronoi_volume_A3": 13.6, "from_the_nearest_Ti_site_A": 2.35}, "host_atoms_well_off_their_sites": 3, "over_the_lowest_form_eV": {"r²SCAN": 0.49}}, {"form": "E", "antisites": ["Ti on Si"], "atoms_between_sites": ["Si", "Si"], "Ti_atom_farthest_off_a_site": {"neighbours_A": {"Si": [2.37, 2.48, 2.53, 2.66, 2.74], "Ti": [2.52, 2.58, 2.72, 2.79]}, "next_atom_beyond_those_A": 3.12, "Voronoi_volume_A3": 13.7, "from_the_nearest_Ti_site_A": 2.37}, "host_atoms_well_off_their_sites": 3, "over_the_lowest_form_eV": {"r²SCAN": 0.75}}, {"form": "F", "atoms_between_sites": ["Si", "Si", "Ti"], "Ti_atom_farthest_off_a_site": {"neighbours_A": {"Si": [2.38, 2.43, 2.6, 2.67, 2.74, 2.97], "Ti": [2.42, 2.6]}, "next_atom_beyond_those_A": 3.14, "Voronoi_volume_A3": 14.7, "from_the_nearest_Ti_site_A": 2.17}, "host_atoms_well_off_their_sites": 3, "over_the_lowest_form_eV": {"r²SCAN": 1.16}}], "main_hops": [{"hop": 1, "between_forms": ["A", "B"], "atoms_that_move_A": [["Ti", 1.14], ["Si", 1.06], ["Si", 1.06]], "Ti_at_the_top": {"neighbours_A": {"Si": [2.35, 2.41, 2.52, 2.77, 2.83], "Ti": [2.44, 2.68, 2.86, 2.95]}, "next_atom_beyond_those_A": 2.99, "Voronoi_volume_A3": 13.8}, "top_over_its_two_ends_eV": {"r²SCAN": [0.53, 0.06]}, "top_over_the_lowest_form_eV": {"r²SCAN": 0.53}}, {"hop": 2, "between_forms": ["E", "C"], "atoms_that_move_A": [["Si", 1.26], ["Si", 1.23], ["Si", 0.93]], "Si_at_the_top": {"neighbours_A": {"Si": [2.24, 2.28, 2.39, 2.68], "Ti": [2.44, 2.54, 2.61, 2.7]}, "next_atom_beyond_those_A": 2.98, "Voronoi_volume_A3": 12.9, "Bader_charge_e": -0.85}, "top_over_its_two_ends_eV": {"r²SCAN": [0.09, 0.37]}, "top_over_the_lowest_form_eV": {"r²SCAN": 0.84}}, {"hop": 3, "between_forms": ["B", "C"], "atoms_that_move_A": [["Si", 1.98], ["Si", 1.62], ["Si", 1.29], ["Si", 0.99], ["Ti", 0.95]], "Si_at_the_top": {"neighbours_A": {"Si": [2.21, 2.24, 2.29, 2.32], "Ti": [2.52, 2.55, 2.59, 2.83]}, "next_atom_beyond_those_A": 3.37, "Voronoi_volume_A3": 12.3, "Bader_charge_e": -0.99}, "top_over_its_two_ends_eV": {"r²SCAN": [0.58, 0.57]}, "top_over_the_lowest_form_eV": {"r²SCAN": 1.04}}, {"hop": 4, "between_forms": ["A", "E"], "atoms_that_move_A": [["Si", 1.9], ["Ti", 1.16], ["Si", 1.13], ["Si", 1.01]], "Si_at_the_top": {"neighbours_A": {"Si": [2.24, 2.33, 2.58], "Ti": [2.42, 2.42, 2.54, 2.78]}, "next_atom_beyond_those_A": 2.95, "Voronoi_volume_A3": 13.3}, "top_over_its_two_ends_eV": {"r²SCAN": [1.08, 0.33]}, "top_over_the_lowest_form_eV": {"r²SCAN": 1.08}}], "lowest_route_in_any_direction": {"hops_in_a_repeat": 8, "repeat_A": 4.88, "highest_hop": 4, "migration_barrier_eV": {"r²SCAN": 1.08, "PBEsol": 1.09, "RPBE": 0.95}}}], "at_the_interface": [{"defect": "the Ti interstitial", "searched": {"PET-MAD": {"starts": 378, "forms": 141, "paths": 2521}, "r²SCAN": {"forms": 23, "paths": 11, "further_tops_looked_at": 14}}, "forms": [{"form": "A", "atoms_between_sites": ["Si", "Si", "Si", "Si", "Ti", "Ti", "Ti"], "Ti_atom_farthest_off_a_site": {"height_A": -1.16, "neighbours_A": {"Si": [2.46, 2.5, 2.54, 2.65, 2.81, 3.02], "Ta": [2.8, 2.97, 3.08], "Ti": [2.83, 2.91]}, "next_atom_beyond_those_A": 3.11, "Voronoi_volume_A3": 15.1, "from_the_nearest_Ti_site_A": 1.84, "Bader_charge_e": 1.11, "moment_muB": 0.0}, "host_atoms_well_off_their_sites": 4, "over_the_lowest_form_eV": {"r²SCAN": 0.0}}, {"form": "B", "atoms_between_sites": ["Si", "Si", "Si", "Si", "Si", "Si", "Ti", "Ti", "Ti"], "Ti_atom_farthest_off_a_site": {"height_A": -1.17, "neighbours_A": {"Si": [2.45, 2.5, 2.53, 2.64, 2.8], "Ta": [2.8, 3.01, 3.09], "Ti": [2.82, 2.92]}, "next_atom_beyond_those_A": 3.1, "Voronoi_volume_A3": 15.2, "from_the_nearest_Ti_site_A": 1.9, "Bader_charge_e": 1.13, "moment_muB": -0.0}, "host_atoms_well_off_their_sites": 3, "over_the_lowest_form_eV": {"r²SCAN": 0.19}}, {"form": "C", "atoms_between_sites": ["Si", "Si", "Si", "Si", "Si", "Si", "Ti", "Ti", "Ti"], "Ti_atom_farthest_off_a_site": {"height_A": -1.17, "neighbours_A": {"Si": [2.49, 2.51, 2.63, 2.66, 2.85, 2.99], "Ta": [2.74, 3.06, 3.11], "Ti": [2.86, 2.96]}, "next_atom_beyond_those_A": 3.22, "Voronoi_volume_A3": 15.8, "from_the_nearest_Ti_site_A": 1.93, "Bader_charge_e": 1.16, "moment_muB": -0.0}, "host_atoms_well_off_their_sites": 4, "over_the_lowest_form_eV": {"r²SCAN": 0.48}}, {"form": "D", "atoms_between_sites": ["Si", "Si", "Si", "Si", "Si", "Ti", "Ti"], "Ti_atom_farthest_off_a_site": {"height_A": -1.24, "neighbours_A": {"Si": [2.4, 2.5, 2.52, 2.53, 2.8], "Ti": [2.55, 2.62, 3.06], "Ta": [2.82, 2.86]}, "next_atom_beyond_those_A": 3.13, "Voronoi_volume_A3": 13.9, "from_the_nearest_Ti_site_A": 1.91, "Bader_charge_e": 0.95, "moment_muB": 0.0}, "host_atoms_well_off_their_sites": 5, "over_the_lowest_form_eV": {"r²SCAN": 0.8}}, {"form": "E", "atoms_between_sites": ["Si", "Si", "Si", "Si", "Ti"], "Ti_atom_farthest_off_a_site": {"height_A": -1.27, "neighbours_A": {"Si": [2.41, 2.5, 2.54, 2.54, 2.55], "Ti": [2.6, 2.66, 2.99], "Ta": [2.79, 2.91]}, "next_atom_beyond_those_A": 3.29, "Voronoi_volume_A3": 13.9, "from_the_nearest_Ti_site_A": 1.95, "Bader_charge_e": 0.95, "moment_muB": 0.0}, "host_atoms_well_off_their_sites": 3, "over_the_lowest_form_eV": {"r²SCAN": 0.92}}, {"form": "F", "atoms_between_sites": ["Si", "Si", "Si", "Si", "Si", "Ti", "Ti", "Ti"], "Ti_atom_farthest_off_a_site": {"height_A": -1.27, "neighbours_A": {"Si": [2.41, 2.49, 2.53, 2.53, 2.88], "Ti": [2.62, 2.67, 2.98], "Ta": [2.81, 2.89]}, "next_atom_beyond_those_A": 3.07, "Voronoi_volume_A3": 14.2, "from_the_nearest_Ti_site_A": 1.91, "Bader_charge_e": 0.98, "moment_muB": -0.0}, "host_atoms_well_off_their_sites": 4, "over_the_lowest_form_eV": {"r²SCAN": 0.96}}, {"form": "G", "atoms_between_sites": ["Si", "Si", "Si", "Si", "Si", "Si", "Si", "Ti", "Ti", "Ti"], "Ti_atom_farthest_off_a_site": {"height_A": -1.18, "neighbours_A": {"Si": [2.33, 2.36, 2.54, 2.6, 2.86, 3.02], "Ta": [2.8, 2.83], "Ti": [2.8, 2.92, 2.98]}, "next_atom_beyond_those_A": 3.36, "Voronoi_volume_A3": 14.5, "from_the_nearest_Ti_site_A": 2.15, "Bader_charge_e": 0.99, "moment_muB": 0.0}, "host_atoms_well_off_their_sites": 5, "over_the_lowest_form_eV": {"r²SCAN": 1.01}}, {"form": "H", "atoms_between_sites": ["Si", "Si", "Si", "Si", "Ti", "Ti"], "Ti_atom_farthest_off_a_site": {"height_A": -1.31, "neighbours_A": {"Si": [2.41, 2.49, 2.5, 2.59, 2.74], "Ti": [2.62, 2.64, 2.85], "Ta": [2.75, 3.04]}, "next_atom_beyond_those_A": 3.42, "Voronoi_volume_A3": 14.1, "from_the_nearest_Ti_site_A": 2.03, "Bader_charge_e": 0.96, "moment_muB": -0.0}, "host_atoms_well_off_their_sites": 3, "over_the_lowest_form_eV": {"r²SCAN": 1.08}}, {"form": "I", "atoms_between_sites": ["Si", "Si", "Si", "Si", "Ti", "Ti"], "Ti_atom_farthest_off_a_site": {"height_A": -1.24, "neighbours_A": {"Si": [2.41, 2.49, 2.53, 2.57, 2.6], "Ti": [2.65, 2.69, 3.01], "Ta": [2.78, 2.88]}, "next_atom_beyond_those_A": 3.3, "Voronoi_volume_A3": 14.1, "from_the_nearest_Ti_site_A": 1.83, "Bader_charge_e": 0.97, "moment_muB": -0.0}, "host_atoms_well_off_their_sites": 4, "over_the_lowest_form_eV": {"r²SCAN": 1.13}}, {"form": "J", "atoms_between_sites": ["Si", "Si", "Si", "Ti"], "Ti_atom_farthest_off_a_site": {"height_A": -1.23, "neighbours_A": {"Si": [2.38, 2.38, 2.5, 2.52], "Ti": [2.62, 2.62], "Ta": [2.8, 2.85]}, "next_atom_beyond_those_A": 3.12, "Voronoi_volume_A3": 14.1, "from_the_nearest_Ti_site_A": 1.95, "Bader_charge_e": 0.94, "moment_muB": 0.0}, "host_atoms_well_off_their_sites": 3, "over_the_lowest_form_eV": {"r²SCAN": 1.21}}, {"form": "K", "atoms_between_sites": ["Si", "Si", "Ti", "Ti", "Ti"], "Ti_atom_farthest_off_a_site": {"height_A": -1.18, "neighbours_A": {"Si": [2.4, 2.46, 2.52, 2.7, 2.74, 2.91], "Ti": [2.82, 2.84, 2.99], "Ta": [2.83, 2.84]}, "next_atom_beyond_those_A": 3.33, "Voronoi_volume_A3": 14.6, "from_the_nearest_Ti_site_A": 1.64, "Bader_charge_e": 1.05, "moment_muB": 0.0}, "host_atoms_well_off_their_sites": 4, "over_the_lowest_form_eV": {"r²SCAN": 1.68}}, {"form": "L", "atoms_between_sites": ["Si", "Si", "Si", "Si", "Si", "Si", "Si", "Ti", "Ti", "Ti"], "Ti_atom_farthest_off_a_site": {"height_A": -1.23, "neighbours_A": {"Si": [2.37, 2.4, 2.47]}, "next_atom_beyond_those_A": 2.73, "Voronoi_volume_A3": 15.4, "from_the_nearest_Ti_site_A": 1.63, "Bader_charge_e": 1.05, "moment_muB": 0.0}, "host_atoms_well_off_their_sites": 6, "over_the_lowest_form_eV": {"r²SCAN": 2.07}}, {"form": "M", "atoms_between_sites": ["Si", "Si", "Si", "Si", "Si", "Ti", "Ti"], "Ti_atom_farthest_off_a_site": {"height_A": -1.21, "neighbours_A": {"Si": [2.4, 2.45, 2.57, 2.64, 2.72, 3.0], "Ta": [2.84, 2.92], "Ti": [2.91, 2.95, 3.01]}, "next_atom_beyond_those_A": 3.14, "Voronoi_volume_A3": 14.9, "from_the_nearest_Ti_site_A": 1.93, "Bader_charge_e": 1.08, "moment_muB": 0.0}, "host_atoms_well_off_their_sites": 5, "over_the_lowest_form_eV": {"r²SCAN": 2.12}}], "main_hops": [{"hop": 1, "between_forms": ["M", "K"], "atoms_that_move_A": [["Si", 0.73]], "Si_at_the_top": {"height_A": -1.48, "neighbours_A": {"Si": [2.27, 2.45, 2.6, 2.73], "Ti": [2.45, 2.45, 2.72], "Ta": [2.67]}, "next_atom_beyond_those_A": 2.96, "Voronoi_volume_A3": 13.5, "Bader_charge_e": -0.74, "moment_muB": -0.0}, "top": "Its higher end, as no barrier was found between the two.", "top_over_its_two_ends_eV": {"r²SCAN": [0.0, 0.45]}, "top_over_the_lowest_form_eV": {"r²SCAN": 2.12}}, {"hop": 2, "between_forms": ["L", "K"], "atoms_that_move_A": [["Si", 1.63], ["Si", 1.49], ["Si", 1.26]], "Si_at_the_top": {"height_A": -1.19, "neighbours_A": {"Ti": [2.4, 2.41, 2.7], "Si": [2.47, 2.48, 2.58, 2.87], "Ta": [2.64, 2.92]}, "next_atom_beyond_those_A": 3.34, "Voronoi_volume_A3": 13.9, "Bader_charge_e": -0.74, "moment_muB": -0.0}, "top_over_its_two_ends_eV": {"r²SCAN": [0.11, 0.5]}, "top_over_the_lowest_form_eV": {"r²SCAN": 2.18}}, {"hop": 3, "between_forms": ["J", "M"], "atoms_that_move_A": [["Si", 1.22], ["Ti", 1.04]], "Si_at_the_top": {"height_A": -1.16, "neighbours_A": {"Ti": [2.41, 2.44, 2.47, 2.64], "Si": [2.41], "Ta": [2.46]}, "next_atom_beyond_those_A": 3.08, "Voronoi_volume_A3": 14.9, "Bader_charge_e": -1.03, "moment_muB": 0.0}, "top_over_its_two_ends_eV": {"r²SCAN": [1.02, 0.11]}, "top_over_the_lowest_form_eV": {"r²SCAN": 2.24}}, {"hop": 4, "between_forms": ["I", "G"], "atoms_that_move_A": [["Ti", 1.93], ["Ti", 1.74], ["Ti", 1.53], ["Si", 1.29], ["Ti", 1.22], ["Si", 1.21], ["Si", 1.05], ["Si", 1.02], ["Si", 0.93], ["Si", 0.92]], "Ti_at_the_top": {"height_A": -1.21, "neighbours_A": {"Si": [2.31, 2.37, 2.47, 2.68, 2.68], "Ti": [2.68], "Ta": [2.76, 2.92]}, "next_atom_beyond_those_A": 3.15, "Voronoi_volume_A3": 14.8, "Bader_charge_e": 0.98, "moment_muB": 0.02}, "top_over_its_two_ends_eV": {"r²SCAN": [1.15, 1.27]}, "top_over_the_lowest_form_eV": {"r²SCAN": 2.28}}], "lowest_route_along_[110]": {"hops_in_a_repeat": 11, "repeat_A": {"[110]": 11.87, "the normal to [110]": 4.13}, "highest_hop": 4, "migration_barrier_eV": {"r²SCAN": 2.28, "PBEsol": 2.01, "RPBE": 1.98}}, "lowest_route_along_the_normal_to_[110]": {"hops_in_a_repeat": 11, "repeat_A": {"[110]": 11.87, "the normal to [110]": 4.13}, "highest_hop": 4, "migration_barrier_eV": {"r²SCAN": 2.28, "PBEsol": 2.01, "RPBE": 1.98}}}], "result": {"in the perfect crystal": {"migration_barrier_eV": {"r²SCAN": 1.08, "PBEsol": 1.09, "RPBE": 0.95}}, "along [110]": {"migration_barrier_eV": {"r²SCAN": 2.28, "PBEsol": 2.01, "RPBE": 1.98}}, "along the normal to [110]": {"migration_barrier_eV": {"r²SCAN": 2.28, "PBEsol": 2.01, "RPBE": 1.98}}, "segregation_energy_eV_negative_if_bound": {"r²SCAN": -3.19, "PBEsol": -2.81, "RPBE": -2.94}, "easiest_top_over_the_lowest_state_in_the_perfect_crystal_eV": {"r²SCAN": -0.91, "PBEsol": -0.8, "RPBE": -0.97}, "easiest_direction_less_the_perfect_crystal_eV": {"r²SCAN": 1.2, "PBEsol": 0.93, "RPBE": 1.03}, "agreement": "The methods agree on the sign. In r²SCAN, PBEsol and RPBE the migration barrier is higher along the interface. They span 0.27 eV, or 22% of the largest.", "with_the_segregation_energy_counted": {"about": "That difference plus the segregation energy is the change in the activation energy of the flux that this defect carries, while it's dilute and in equilibrium with the perfect crystal. A strongly bound one soon fills its sites, and then gains less. Another defect may carry more.", "easiest_direction_less_the_perfect_crystal_eV": {"r²SCAN": -1.99, "PBEsol": -1.89, "RPBE": -1.92}, "agreement": "The methods agree on the sign. In r²SCAN, PBEsol and RPBE that flux has a lower activation energy along the interface. They span 0.10 eV, or 5% of the largest."}, "log10_rates": {"about": "The common logarithm of (kT/h) exp(−E/kT), per second, with that migration barrier as E. The prefactor is assumed, and entropies and correlation are left out, so it may be off by a few powers of ten. It's for a defect that is already there.", "at_100_C": {"easiest direction": {"r²SCAN": -17.9, "PBEsol": -14.3, "RPBE": -13.9, "spread": 4.0}, "perfect crystal": {"r²SCAN": -1.7, "PBEsol": -1.8, "RPBE": 0.1, "spread": 1.9}}, "at_400_C": {"easiest direction": {"r²SCAN": -3.9, "PBEsol": -1.9, "RPBE": -1.7, "spread": 2.2}, "perfect crystal": {"r²SCAN": 5.1, "PBEsol": 5.0, "RPBE": 6.0, "spread": 1.0}}}}, "structures": {"of": "the Ti interstitial, at the interface, relaxed in r²SCAN", "cell_A": [[11.873, 4.1324, 0.0], [2.3153, 12.3972, 0.0], [0.4343, 0.3208, 24.1686]], "interface_at_z_A": 12.08, "symbols": "Si Si Si Si Si Si Si Si Si Si Si Si Si Si N N N N N N N N N N N N N N N N N N N Ta Ta Ta Ta Ta Ta Ta Ta Ta Ta Ta Ta Ta Ta Ta Ta Ta Ta Ta Ti Ti Ti Ti Ti Ti Ti Si Si Si Si Si Si Si Si Si Si Si Si Si Si Si Si Si Si Si Si Si Si Si Si Si Si Si Si Si Si Si Si Si Si Si Si Si Si Si Si Si Si Si Si Si Si Si Si Si Si Si Si Si Si Si Si Si Si Si Si Si Si Si Si Si Si Si Si Si Si Ta Ta Ta Ta Ta Ta Ta Ta Ta Ta Ta Ta Ta Ta Ta Ta Ta Ta Ta N N N N N N N N N N N N N N N N N N N Ta Ta Ta Ta Ta Ta Ta Ta Ta Ta Ta Ta Ta Ta Ta Ta Ta Ta Ta N N N N N N N N N N N N N N N N N N N Ta Ta Ta Ta Ta Ta Ta Ta Ta Ta Ta Ta Ta Ta Ta Ta Ta Ta Ta Ti Ti Ti Ti Ti Ti Ti Ti Ti Ti Ti Ti Ti Ti Ti Ti Ti Ti Ti Ti Ti Ti Ti Ti Ti Ti Ti Ti Ti Ti Ti Ti Ti Ti Ti Ti", "lowest_form_A": [[2.21, 9.55, 0.19], [5.03, 10.94, 24.16], [2.34, 1.17, 0.48], [4.65, 2.37, 0.06], [9.69, 13.97, 24.17], [11.64, 14.68, 0.18], [4.65, 5.15, 0.07], [6.91, 6.72, 0.06], [9.68, 5.18, 0.04], [11.97, 6.69, 0.05], [6.89, 9.52, 0.03], [9.19, 10.7, 0.47], [11.53, 9.24, 0.04], [1.86, 6.78, 0.02], [4.45, 2.2, 20.54], [9.67, 14.34, 20.48], [6.08, 4.59, 20.5], [4.84, 7.21, 20.48], [8.96, 4.38, 20.5], [7.69, 6.99, 20.48], [6.47, 9.6, 20.47], [14.16, 16.54, 20.51], [10.56, 6.76, 20.51], [9.32, 9.38, 20.54], [8.06, 11.98, 20.53], [1.58, 2.39, 20.55], [12.2, 9.17, 20.5], [10.94, 11.77, 20.55], [3.2, 4.79, 20.52], [1.98, 7.4, 20.51], [12.56, 14.17, 20.53], [3.54, 9.81, 20.48], [5.16, 12.2, 20.52], [2.96, 1.46, 22.1], [8.16, 13.65, 21.95], [4.6, 3.89, 22.01], [3.4, 6.44, 21.97], [7.45, 3.58, 21.88], [6.2, 6.26, 21.99], [4.95, 8.91, 21.86], [12.64, 15.89, 22.02], [8.99, 6.06, 21.97], [7.8, 8.62, 21.98], [6.56, 11.26, 21.94], [11.89, 5.79, 21.98], [10.73, 8.45, 21.97], [9.44, 11.04, 22.1], [1.68, 4.06, 21.97], [12.37, 10.84, 21.98], [11.09, 13.46, 21.98], [2.1, 9.03, 22.01], [3.63, 11.43, 21.97], [2.33, 12.21, 0.25], [2.36, 3.86, 0.28], [7.1, 4.07, 0.21], [4.45, 7.8, 0.21], [9.18, 8.05, 0.25], [6.93, 12.13, 0.25], [11.47, 12.01, 0.26], [3.28, 8.68, 2.28], [3.41, 11.46, 2.37], [5.76, 12.78, 2.4], [3.48, 3.16, 2.34], [10.43, 12.8, 2.4], [8.24, 3.18, 2.29], [5.75, 4.52, 2.25], [5.8, 7.33, 2.26], [10.53, 4.51, 2.3], [10.56, 7.31, 2.26], [8.05, 8.7, 2.35], [8.09, 11.46, 2.41], [0.96, 4.57, 2.28], [12.85, 11.49, 2.32], [3.36, 7.31, 4.38], [5.68, 8.65, 4.38], [5.74, 11.41, 4.43], [8.11, 12.83, 4.44], [10.52, 11.45, 4.5], [12.8, 12.81, 4.5], [5.85, 3.19, 4.37], [8.12, 4.54, 4.4], [12.86, 15.6, 4.48], [0.97, 0.41, 4.46], [8.18, 7.29, 4.39], [10.46, 8.63, 4.49], [1.02, 3.24, 4.48], [3.3, 4.59, 4.36], [4.53, 6.67, 6.46], [4.57, 9.33, 6.51], [6.89, 10.77, 6.54], [6.91, 13.45, 6.48], [11.63, 10.74, 6.64], [11.66, 13.52, 6.65], [6.92, 2.48, 6.59], [6.95, 5.23, 6.5], [2.12, 10.74, 6.57], [11.74, 5.29, 6.59], [9.27, 6.58, 6.55], [9.35, 9.4, 6.58], [2.17, 2.5, 6.55], [2.22, 5.24, 6.59], [4.55, 5.28, 8.4], [6.9, 6.62, 8.51], [6.93, 9.43, 8.57], [9.22, 10.77, 8.72], [11.78, 9.41, 8.83], [2.19, 6.52, 8.8], [9.16, 13.56, 8.72], [11.54, 14.88, 8.8], [2.21, 9.4, 8.66], [4.59, 10.67, 8.53], [9.31, 5.29, 8.76], [11.64, 6.56, 8.82], [2.25, 1.13, 8.58], [4.56, 2.49, 8.36], [6.17, 4.18, 11.18], [5.72, 7.64, 11.12], [7.93, 8.66, 10.54], [8.25, 11.88, 11.06], [12.31, 8.29, 11.06], [13.62, 11.42, 11.11], [11.3, 12.09, 11.32], [8.99, 4.01, 11.09], [3.51, 8.97, 11.11], [3.59, 11.37, 10.49], [11.33, 4.39, 11.25], [9.99, 7.28, 11.13], [5.68, 12.48, 11.14], [2.94, 3.57, 11.22], [2.99, 1.52, 13.25], [8.2, 13.65, 13.28], [4.58, 3.87, 13.28], [3.29, 6.51, 13.27], [7.49, 3.62, 13.32], [6.17, 6.19, 13.22], [4.96, 8.88, 13.32], [12.65, 15.77, 13.35], [9.1, 6.0, 13.24], [7.84, 8.63, 13.13], [6.59, 11.27, 13.3], [11.95, 5.82, 13.3], [10.73, 8.44, 13.32], [9.48, 11.07, 13.28], [1.7, 4.06, 13.36], [12.32, 10.78, 13.32], [11.08, 13.44, 13.41], [2.05, 9.05, 13.33], [3.67, 11.47, 13.13], [4.49, 2.19, 14.75], [9.67, 14.37, 14.79], [6.08, 4.58, 14.75], [4.82, 7.18, 14.73], [8.97, 4.36, 14.78], [7.71, 6.97, 14.68], [6.46, 9.59, 14.71], [14.17, 16.54, 14.73], [10.58, 6.76, 14.76], [9.32, 9.37, 14.71], [8.07, 11.98, 14.76], [1.59, 2.4, 14.76], [12.2, 9.14, 14.79], [10.95, 11.75, 14.79], [3.21, 4.81, 14.75], [1.94, 7.4, 14.78], [12.58, 14.15, 14.82], [3.56, 9.82, 14.73], [5.17, 12.21, 14.7], [2.98, 1.46, 16.18], [8.17, 13.64, 16.19], [4.59, 3.86, 16.18], [3.33, 6.46, 16.18], [7.47, 3.64, 16.2], [6.21, 6.25, 16.16], [4.95, 8.86, 16.17], [12.67, 15.82, 16.21], [9.08, 6.04, 16.17], [7.82, 8.64, 16.14], [6.56, 11.26, 16.17], [11.97, 5.82, 16.19], [10.7, 8.42, 16.2], [9.44, 11.03, 16.19], [1.71, 4.07, 16.21], [12.32, 10.82, 16.21], [11.06, 13.42, 16.23], [2.07, 9.08, 16.21], [3.68, 11.48, 16.16], [4.47, 2.19, 17.64], [9.67, 14.37, 17.64], [6.09, 4.59, 17.62], [4.83, 7.19, 17.61], [8.97, 4.37, 17.63], [7.7, 6.98, 17.61], [6.45, 9.59, 17.61], [14.17, 16.55, 17.63], [10.58, 6.76, 17.63], [9.32, 9.37, 17.63], [8.06, 11.98, 17.63], [1.59, 2.4, 17.64], [12.2, 9.15, 17.65], [10.94, 11.75, 17.65], [3.21, 4.8, 17.64], [1.95, 7.41, 17.64], [12.56, 14.15, 17.65], [3.57, 9.81, 17.62], [5.17, 12.2, 17.62], [2.97, 1.46, 19.1], [8.17, 13.64, 19.08], [4.58, 3.86, 19.08], [3.33, 6.46, 19.08], [7.47, 3.64, 19.07], [6.2, 6.25, 19.06], [4.95, 8.87, 19.05], [12.67, 15.82, 19.09], [9.08, 6.04, 19.07], [7.82, 8.65, 19.06], [6.56, 11.26, 19.07], [11.96, 5.82, 19.09], [10.7, 8.43, 19.08], [9.44, 11.04, 19.1], [1.71, 4.07, 19.09], [12.32, 10.82, 19.09], [11.06, 13.42, 19.1], [2.06, 9.08, 19.09], [3.67, 11.48, 19.07], [12.86, 14.2, 2.37], [1.02, 1.84, 2.38], [8.13, 14.19, 2.27], [3.35, 5.94, 2.18], [8.18, 5.93, 2.19], [5.71, 10.06, 2.26], [10.5, 10.03, 2.39], [3.33, 10.04, 4.44], [3.39, 1.81, 4.44], [10.48, 14.22, 4.47], [5.75, 5.92, 4.37], [10.52, 5.93, 4.43], [8.11, 10.05, 4.48], [12.84, 10.07, 4.46], [2.17, 7.96, 6.59], [4.54, 12.13, 6.52], [9.28, 12.14, 6.6], [4.56, 3.88, 6.38], [9.3, 3.87, 6.62], [6.93, 8.01, 6.48], [11.68, 8.0, 6.65], [4.56, 7.99, 8.72], [6.87, 12.13, 8.7], [11.69, 12.14, 8.82], [6.88, 3.89, 8.73], [14.0, 16.28, 8.69], [9.34, 7.96, 8.67], [2.25, 3.83, 8.76], [4.0, 5.75, 10.68], [5.81, 10.07, 10.78], [10.24, 9.88, 10.83], [13.0, 14.25, 10.83], [7.76, 6.11, 10.75], [1.35, 1.71, 10.79], [7.27, 14.42, 10.67], [10.09, 14.28, 10.93]], "top_of_the_easiest_route_A": [[2.21, 9.55, 0.19], [5.03, 10.94, 24.16], [2.34, 1.17, 0.48], [4.65, 2.37, 0.06], [9.69, 13.97, 24.17], [11.64, 14.68, 0.18], [4.65, 5.15, 0.07], [6.91, 6.72, 0.06], [9.68, 5.18, 0.04], [11.97, 6.69, 0.05], [6.89, 9.52, 0.03], [9.19, 10.7, 0.47], [11.53, 9.24, 0.04], [1.86, 6.78, 0.02], [4.45, 2.2, 20.54], [9.67, 14.34, 20.48], [6.08, 4.59, 20.5], [4.84, 7.21, 20.48], [8.96, 4.38, 20.5], [7.69, 6.99, 20.48], [6.47, 9.6, 20.47], [14.16, 16.54, 20.51], [10.56, 6.76, 20.51], [9.32, 9.38, 20.54], [8.06, 11.98, 20.53], [1.58, 2.39, 20.55], [12.2, 9.17, 20.5], [10.94, 11.77, 20.55], [3.2, 4.79, 20.52], [1.98, 7.4, 20.51], [12.56, 14.17, 20.53], [3.54, 9.81, 20.48], [5.16, 12.2, 20.52], [2.96, 1.46, 22.1], [8.16, 13.65, 21.95], [4.6, 3.89, 22.01], [3.4, 6.44, 21.97], [7.45, 3.58, 21.88], [6.2, 6.26, 21.99], [4.95, 8.91, 21.86], [12.64, 15.89, 22.02], [8.99, 6.06, 21.97], [7.8, 8.62, 21.98], [6.56, 11.26, 21.94], [11.89, 5.79, 21.98], [10.73, 8.45, 21.97], [9.44, 11.04, 22.1], [1.68, 4.06, 21.97], [12.37, 10.84, 21.98], [11.09, 13.46, 21.98], [2.1, 9.03, 22.01], [3.63, 11.43, 21.97], [2.33, 12.21, 0.25], [2.36, 3.86, 0.28], [7.1, 4.07, 0.21], [4.45, 7.8, 0.21], [9.18, 8.05, 0.25], [6.93, 12.13, 0.25], [11.47, 12.01, 0.26], [3.3, 8.63, 2.3], [3.43, 11.41, 2.36], [5.77, 12.76, 2.41], [3.5, 3.12, 2.37], [10.44, 12.77, 2.4], [8.25, 3.14, 2.29], [5.76, 4.49, 2.28], [5.8, 7.29, 2.28], [10.55, 4.47, 2.3], [10.58, 7.26, 2.24], [8.06, 8.66, 2.36], [8.1, 11.44, 2.41], [0.98, 4.53, 2.29], [12.87, 11.44, 2.31], [3.48, 7.26, 4.42], [5.77, 8.59, 4.42], [5.83, 11.37, 4.45], [8.13, 12.79, 4.47], [10.58, 11.39, 4.46], [12.9, 12.76, 4.48], [5.9, 3.16, 4.44], [8.19, 4.5, 4.4], [12.95, 15.53, 4.46], [1.09, 0.35, 4.45], [8.24, 7.25, 4.41], [10.54, 8.58, 4.44], [1.14, 3.18, 4.47], [3.41, 4.51, 4.44], [4.59, 6.52, 6.58], [4.68, 9.26, 6.54], [6.99, 10.71, 6.57], [7.04, 13.47, 6.63], [11.74, 10.65, 6.6], [11.76, 13.41, 6.6], [6.99, 2.39, 6.62], [7.07, 5.12, 6.54], [2.22, 10.64, 6.54], [11.82, 5.18, 6.52], [9.35, 6.46, 6.55], [9.4, 9.24, 6.52], [2.24, 2.43, 6.6], [2.27, 5.16, 6.63], [4.69, 5.19, 8.67], [7.0, 6.4, 8.64], [7.21, 9.4, 8.65], [9.45, 10.7, 8.46], [11.65, 9.26, 8.69], [2.23, 6.48, 8.77], [9.52, 13.44, 8.77], [11.79, 14.74, 8.72], [2.33, 9.31, 8.66], [4.74, 10.6, 8.6], [9.54, 5.11, 8.74], [11.76, 6.44, 8.69], [2.45, 1.03, 8.62], [4.67, 2.42, 8.77], [5.78, 4.71, 11.03], [5.03, 7.44, 11.24], [7.32, 7.89, 10.55], [8.13, 11.99, 11.22], [11.73, 7.62, 10.9], [13.59, 11.88, 11.18], [11.01, 11.87, 11.2], [8.55, 2.77, 11.03], [3.57, 9.31, 11.26], [3.65, 11.48, 10.5], [10.86, 4.52, 10.94], [9.47, 7.37, 11.32], [5.77, 12.57, 11.11], [3.45, 3.01, 11.0], [2.94, 1.53, 13.26], [8.12, 13.63, 13.35], [4.54, 3.89, 13.24], [3.24, 6.57, 13.29], [7.36, 3.69, 13.26], [6.14, 6.26, 13.23], [4.94, 8.91, 13.39], [12.56, 15.87, 13.24], [9.03, 6.05, 13.38], [7.8, 8.67, 13.21], [6.54, 11.28, 13.34], [11.9, 5.85, 13.21], [10.69, 8.5, 13.26], [9.44, 11.09, 13.29], [1.67, 4.11, 13.18], [12.29, 10.91, 13.36], [11.01, 13.54, 13.23], [2.02, 9.16, 13.37], [3.67, 11.5, 13.13], [4.43, 2.23, 14.75], [9.62, 14.41, 14.74], [6.04, 4.62, 14.73], [4.8, 7.21, 14.77], [8.91, 4.39, 14.76], [7.67, 7.01, 14.74], [6.44, 9.61, 14.77], [14.13, 16.57, 14.68], [10.56, 6.81, 14.74], [9.29, 9.4, 14.73], [8.04, 11.99, 14.79], [1.55, 2.43, 14.7], [12.2, 9.19, 14.73], [10.9, 11.82, 14.77], [3.16, 4.84, 14.7], [1.91, 7.46, 14.8], [12.5, 14.2, 14.75], [3.54, 9.86, 14.77], [5.14, 12.23, 14.72], [2.94, 1.49, 16.17], [8.14, 13.67, 16.2], [4.55, 3.88, 16.17], [3.3, 6.49, 16.18], [7.44, 3.66, 16.17], [6.18, 6.28, 16.17], [4.92, 8.89, 16.2], [12.64, 15.85, 16.17], [9.06, 6.06, 16.19], [7.81, 8.67, 16.17], [6.54, 11.28, 16.19], [11.94, 5.84, 16.16], [10.69, 8.45, 16.17], [9.42, 11.06, 16.2], [1.68, 4.1, 16.16], [12.29, 10.85, 16.21], [11.02, 13.46, 16.18], [2.04, 9.11, 16.21], [3.65, 11.51, 16.16], [4.44, 2.21, 17.63], [9.65, 14.39, 17.63], [6.06, 4.6, 17.62], [4.81, 7.21, 17.62], [8.95, 4.38, 17.62], [7.69, 7.0, 17.62], [6.43, 9.61, 17.63], [14.15, 16.57, 17.61], [10.57, 6.78, 17.62], [9.31, 9.39, 17.63], [8.04, 12.0, 17.64], [1.57, 2.42, 17.62], [12.19, 9.16, 17.63], [10.92, 11.78, 17.64], [3.18, 4.81, 17.62], [1.93, 7.43, 17.64], [12.53, 14.18, 17.64], [3.54, 9.83, 17.63], [5.15, 12.22, 17.63], [2.96, 1.48, 19.1], [8.16, 13.65, 19.08], [4.57, 3.86, 19.08], [3.32, 6.47, 19.08], [7.46, 3.65, 19.06], [6.19, 6.26, 19.06], [4.93, 8.88, 19.06], [12.66, 15.83, 19.08], [9.07, 6.04, 19.07], [7.82, 8.66, 19.07], [6.55, 11.27, 19.08], [11.95, 5.83, 19.08], [10.69, 8.44, 19.08], [9.44, 11.05, 19.1], [1.7, 4.08, 19.08], [12.31, 10.83, 19.09], [11.05, 13.44, 19.08], [2.05, 9.09, 19.08], [3.66, 11.49, 19.07], [12.87, 14.16, 2.36], [1.03, 1.79, 2.38], [8.14, 14.17, 2.29], [3.37, 5.89, 2.21], [8.19, 5.9, 2.2], [5.73, 10.02, 2.28], [10.52, 10.0, 2.37], [3.44, 9.99, 4.44], [3.48, 1.76, 4.5], [10.55, 14.17, 4.47], [5.82, 5.87, 4.43], [10.6, 5.88, 4.41], [8.17, 10.01, 4.46], [12.94, 10.01, 4.45], [2.24, 7.87, 6.6], [4.63, 12.05, 6.54], [9.37, 12.1, 6.53], [4.65, 3.79, 6.57], [9.42, 3.77, 6.58], [7.03, 7.91, 6.56], [11.75, 7.91, 6.59], [4.72, 7.92, 8.76], [7.13, 12.05, 8.81], [11.82, 11.99, 8.78], [7.08, 3.77, 8.77], [14.18, 16.19, 8.61], [9.37, 7.8, 8.69], [2.24, 3.77, 8.81], [3.47, 5.58, 10.78], [5.96, 10.01, 10.84], [8.39, 14.55, 10.84], [13.17, 14.3, 10.8], [8.16, 5.37, 10.83], [1.34, 1.55, 10.76], [9.26, 9.78, 10.67], [12.67, 9.79, 10.87]]}, "notes_on_the_results": {"doubts": ["For the Ti interstitial, at the interface: its route along [110] passes a form with an atom on another element's site, and such routes weren't sought systematically.", "For the Ti interstitial, at the interface: its route along the normal to [110] passes a form with an atom on another element's site, and such routes weren't sought systematically.", "For the Ti interstitial, at the interface: in r²SCAN, the cell without the defect is magnetic, which may be an artefact.", "For the Ti interstitial, at the interface: its highest hop along [110] moves 10 atoms at once, by 12.8 Å in all, in a cell only 12.6 Å wide, so its barrier may depend on that width.", "For the Ti interstitial, at the interface: its highest hop along the normal to [110] moves 10 atoms at once, by 12.8 Å in all, in a cell only 12.6 Å wide, so its barrier may depend on that width.", "For the Ti interstitial, in the perfect crystal: its route in any direction passes a form with an atom on another element's site, and such routes weren't sought systematically."]}, "run_times": ["search for forms and paths on the learned potential PET-MAD, 2 runs (260 atoms): 2,848 to 20,511 s each on 16 vCPUs (AMD EPYC).", "r²SCAN relaxations of forms, paths and saddles in the DFT code, 59 runs (260 atoms): 345 to 12,000 s each on 16 vCPUs (AMD EPYC, AMD EPYC 9755, Intel Xeon, Intel Xeon 6975P-C, Intel Xeon Platinum 8488C).", "search for forms and paths on the learned potential PET-MAD, 18 runs (97 to 260 atoms): 3 to 4,786 s each on 8 vCPUs (AMD EPYC, Intel Xeon).", "r²SCAN relaxations of forms, paths and saddles in the DFT code (260 atoms): 23,949 s on 32 vCPUs (Intel Xeon 6975P-C).", "r²SCAN single point, with a search for lower electronic states, in the DFT code, 18 runs (260 to 385 atoms): 75 to 246 s each on one H100.", "PBEsol stresses of the perfect crystal, for its lattice, in the DFT code (6 atoms): 76 s on 16 vCPUs (AMD EPYC).", "PBEsol single point, with a search for lower electronic states, in the DFT code, 3 runs (260 atoms): 54 to 62 s each on one H100.", "RPBE stresses of the perfect crystal, for its lattice, in the DFT code (6 atoms): 59 s on 16 vCPUs (AMD EPYC).", "RPBE single point, with a search for lower electronic states, in the DFT code, 3 runs (260 atoms): 68 to 75 s each on one H100.", "r²SCAN single point, with a search for lower electronic states, in the DFT code (259 atoms): 185 s on one H200.", "PBEsol single point, with a search for lower electronic states, in the DFT code (259 atoms): 52 s on one H200.", "RPBE single point, with a search for lower electronic states, in the DFT code (259 atoms): 74 s on one H200.", "r²SCAN relaxations of forms, paths and saddles in the DFT code, 14 runs (97 atoms): 115 to 2,847 s each on 8 vCPUs (AMD EPYC, Intel Xeon).", "r²SCAN single point, with a search for lower electronic states, in the DFT code, 13 runs (96 to 97 atoms): 278 to 1,295 s each on 8 vCPUs (AMD EPYC, AMD EPYC 9755, Intel Xeon).", "PBEsol single point, with a search for lower electronic states, in the DFT code, 4 runs (96 to 97 atoms): 200 to 325 s each on 8 vCPUs (AMD EPYC, AMD EPYC 9755).", "RPBE single point, with a search for lower electronic states, in the DFT code, 4 runs (96 to 97 atoms): 206 to 556 s each on 8 vCPUs (AMD EPYC, Intel Xeon).", "r²SCAN relaxation (97 atoms): 70 s on 8 vCPUs (AMD EPYC).", "r²SCAN relaxation (385 atoms): 18 s on one H100."]}